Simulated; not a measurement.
{"formula": "YCm3(PO4)4", "space_group": "Cm", "property": "magnetic ground state among collinear orders", "method": {"name": "r²SCAN", "program": "dft", "known_error": "On compounds of Ce, Yb and the actinides in our tests, it told rightly whether a magnet has a net moment or is an antiferromagnet in 29 of 41, and gave moments to 30 of 43 that have no magnetic order."}, "notes": ["The moments are spins alone, and a site's is that within a sphere whose radius is about 0.4 of its atom's shortest bond.", "A label such as Cm1 counts that element's sites, in the structure's order.", "The values with spin–orbit coupling rest on a further run, with no atom moved and the spins started along c. All the others leave it out.", "Nearly all the compounds of Cm from which the hull is built are copies of like elements' compounds, so a missing competing phase is likelier than usual.", "The gap in r²SCAN is typically 20 to 30% too narrow, by our tests.", "With spin–orbit coupling a gap in r²SCAN is usually too narrow, so it needn't be nearer the real one than the gap without."], "caution": "Some of these results are doubtful; see the notes after them.", "structure": {"cell": {"a": 9.352, "b": 7.038, "c": 9.352, "beta": 97.6}, "sites": [["Y", "2a", 0, 0, 0.0004], ["Cm", "2a", 0.1256, 0, 0.6262], ["Cm", "2a", 0.5001, 0, 0.4998], ["Cm", "2a", 0.6244, 0, 0.1237], ["P", "2a", 0.2465, 0, 0.2473], ["P", "2a", 0.3735, 0, 0.8778], ["P", "2a", 0.7535, 0, 0.7527], ["P", "2a", 0.8764, 0, 0.3721], ["O", "2a", 0.2098, 0, 0.8878], ["O", "2a", 0.2384, 0, 0.411], ["O", "2a", 0.3835, 0, 0.7142], ["O", "2a", 0.4099, 0, 0.2387], ["O", "2a", 0.713, 0, 0.3821], ["O", "2a", 0.7464, 0, 0.9165], ["O", "2a", 0.8864, 0, 0.2087], ["O", "2a", 0.9176, 0, 0.7463], ["O", "4b", 0.1677, 0.1706, 0.1689], ["O", "4b", 0.1763, 0.3281, 0.675], ["O", "4b", 0.4508, 0.1743, 0.9532], ["O", "4b", 0.4525, 0.3274, 0.4503]], "relaxed_in": "r²SCAN", "starting_structure": "a guess, made by putting other elements into another crystal's structure, with its cell estimated from like compounds, by learned potentials and a fit to DFT's volumes"}, "values": {"magnetic_order": "ferrimagnetic", "kind_of_order_is_decided_in_this_method": false, "net_moment_μB_per_formula_unit": 7.0, "magnetisation_T": 0.27, "site_moments_μB": {"Cm1": 6.45, "Cm2": -6.46, "Cm3": 6.46}, "with_spin_orbit": {"sizes_of_spin_moments_μB": {"Cm": 6.28}, "net_spin_moment_μB_per_formula_unit": 6.84}, "without_it_on_the_same_k_points": {"sizes_of_spin_moments_μB": {"Cm": 6.46}, "net_spin_moment_μB_per_formula_unit": 7.0}, "list_of_orders": [{"order": "the ground state's order (spins opposed in all of the Cm1–Cm2 pairs at 3.84 Å, all of the Cm2–Cm3 pairs at 3.85 Å and all at 5.80 Å)", "energy_meV_per_magnetic_atom": -8.3}, {"order": "spins opposed in all of the Cm1–Cm2 pairs at 3.84 Å, all of the Cm2–Cm3 pairs at 3.85 Å and none at 5.80 Å", "energy_meV_per_magnetic_atom": -8.3}, {"order": "spins opposed in 2/3 of the Cm1–Cm2 pairs at 3.84 Å, all of the Cm2–Cm3 pairs at 3.85 Å and all at 5.80 Å", "energy_meV_per_magnetic_atom": -6.3}, {"order": "parallel spins", "energy_meV_per_magnetic_atom": 0}]}, "ground_state": {"method": "r²SCAN", "program": "dft", "energy_above_hull_meV_per_atom": 11}, "notes_on_the_results": {"notes": ["By their coarse meshes of k-points, the list's energies can be several meV off.", "The magnetic order is undecided, since the lowest states are too close to rank with confidence. One of them has opposed spins and no net moment, and the values are for another. Spins are opposed in all of the Cm1–Cm2 pairs at 3.84 Å and in all of the Cm2–Cm3 pairs at 3.85 Å.", "This is the lowest state found from 24 collinear starts. The list's distances and energies, per Cm, are from rougher runs with fewer k-points, on the structure relaxed from parallel spins. With the full k-points, and relaxed only where that promised a gain, this state lies 8.3 meV per Cm below parallel spins. Relaxing this order promised next to no gain, so its structure is the one to which the parallel start relaxed. The list leaves out further states, from −6.2 up."]}}